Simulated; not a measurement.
{"formula": "Ac2GeI2", "space_group": "P-3m1", "property": "band gap", "method": {"name": "HSE06, without phonons or spin–orbit coupling, but for the values that name the coupling", "program": "dft", "known_error": "In our tests on 27 semiconductors to which it gave under 1 eV, HSE06 missed the measured gap by 0.2 eV on average."}, "notes": ["The change that spin–orbit coupling makes to the gap is from HSE06 made self-consistent with it.", "In our tests on 16 gaps under 4 eV, HSE06 with the coupling was 0.2 eV narrower than measured on average, and it can be 1 eV narrower in an ionic crystal."], "values": {"band_gap_eV": 0.82, "gap_type": "indirect, but nearly direct", "valence_top_at": "L", "conduction_bottom_at": "M", "least_direct_gap_eV": 0.84, "least_direct_gap_at": "M", "band_gap_with_spin_orbit_eV": 0.75, "least_direct_gap_with_spin_orbit_eV": 0.76}, "structure": {"cell": {"a": 4.654, "c": 11.023}, "sites": [["Ac", "2d", "1/3", "2/3", 0.1568], ["Ge", "1a", 0, 0, 0], ["I", "2d", "1/3", "2/3", 0.6514]], "relaxed_in": "r²SCAN+rVV10", "starting_structure": "a guess, made by putting other elements into another crystal's structure, and relaxing or resizing it with learned potentials"}, "ground_state": {"method": "r²SCAN+rVV10", "program": "dft", "energy_above_hull_meV_per_atom": 0, "band_gap_eV": 0.61, "band_gap_with_spin_orbit_eV": 0.55, "magnetic_order": "none"}, "notes_on_the_results": {"notes": ["At their nearest, the two edges' k-points lie 0.29 Å⁻¹ apart."]}, "run_times": {"this_property": ["HSE06 single point (5 atoms, 72 k-points): 17 s on 16 vCPUs (Intel Xeon).", "HSE06 single point with band energies (5 atoms, 36 k-points, bands at 1 k-point): 22 s on 16 vCPUs (Intel Xeon).", "HSE06+SOC single point with band energies (5 atoms, 36 k-points, bands at 1 k-point): 5.1 min on 32 vCPUs (Intel Xeon).", "Together these used 2.9 vCPU-hours."]}}